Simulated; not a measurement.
{"material": "I4₁/amd ScVO₄(101) on I4₁/a BaAu₂O₄(112)", "family": "junctions of semiconductors and insulators", "design": {"substrate": "BaAu2O4", "film": "ScVO4", "fit": 1}, "method": "One abrupt interface between two stoichiometric slabs in vacuum, at 0 K, with the film strained to the substrate. Indices are on the axes of each space group's standard setting. Each crystal was relaxed beforehand in r²SCAN+rVV10 in VASP. The learned potential PET-MAD ranked its faces and endings, and with D3 chose the arrangement, and but for magnetic metals and some other magnets set the film's thinning and inner displacements and each slab's far face, which DFT holds as they are. r²SCAN+rVV10 in our DFT code (PAW, 480 eV, dipole correction) relaxed up to 6 Å on each side of the interface, and the same atoms of each slab alone, for up to three pairs of endings. The values are those of the pair with the highest work of separation less the cost of its two cuts, which is the potential's less what the bare slabs gain in DFT. That pair's bare substrate is then looked up in a table, made once beforehand, of the slabs that this library's calculations relaxed for the same cut of that face. The lowest in the same cell and on the same k-mesh is taken, unless one on another mesh, or in a smaller cell that tiles this one, is clearly lower. Any with more paired anions is passed over. The table's slab is run as it stands, in this cell and on this k-mesh, and here it's 0.23 J/m² lower than the search's own. So the work of separation, the substrate's bare levels and the dipole are that slab's. The bare film is the search's own, and may not be its lowest. The field that carries the joined cell's band edges to the interface is still fitted with the search's own slab. Band edges are those of the unstrained bulk crystals in HSE06, plus any spin–orbit shift, lined up by the atoms' potentials in each slab's middle, and followed to the interface along any field there. The spin–orbit shifts of BaAu₂O₄ are from r²SCAN in VASP.", "check_against_measurements": {"summary": "The valence offsets were compared with published measurements on 103 pairs, whatever face was measured, and the conduction offsets on 40, many of them derived from measured gaps. They were 0.91 and 0.93 eV off (root mean square). Half of the valence offsets were within 0.38 eV, but 19 missed by over 1 eV, and the worst by 3.9 eV. Sorted afterwards, those with a face that is said to be made neutral by a partly filled plane, or with a warning of a field, did no better than predicting no change, and those with a gap of over 6 eV were about 1.2 eV off. The work and the dipole are unchecked. About a fifth of the library was added after this comparison: most of its magnets, ordered alloys and semimetals, every crystal of over 24 atoms, and those with Pr, Nd or a noble gas.", "properties": {"valence offset": {"bar": "missed, with a mean error in a change of 0.92 eV, against a bar of 0.35 and 1.76 for predicting no change", "least_change_taken_as_resolved": "0.95 eV"}, "conduction offset": {"bar": "missed, with a mean error in a change of 0.70 eV, against a bar of 0.35 and 1.42 for predicting no change", "least_change_taken_as_resolved": "0.95 eV"}}}, "known_limit": "Our DFT code often warns that a k-mesh, which is shifted off Γ, lacks the crystal's symmetry. For 107 bulk crystals with that warning, the HSE06 gaps were within 0.1 eV of VASP's. Its effect on the slabs is untested.", "warnings": ["Nothing tests how far the two crystals would react in time, or whether this interface could be grown. Other faces, endings or oxygen contents can give very different values."], "caution": "Some of these results are doubtful; see the notes after them.", "substrate": {"formula": "BaAu2O4", "space_group": "I4_1/a", "lattice_lengths_A": [6.426, 6.426, 10.284], "face": "(112)", "cells_in_the_ending": 1, "outer_planes_before_relaxing": "AuO, O at 0.6 Å, O at 1.0 Å, Ba₂Au₂O₂ at 1.7 Å (the cut goes through a plane of Au₂O₂, and leaves it partly filled, with AuO)", "on_the_relaxed_bare_face": "each element's outermost atom lies at a depth of 0.0 Å for O, 0.6 Å for Au and 1.7 Å for Ba", "hse06_gap_eV": 3.0, "r2scan_rvv10_gap_without_spin_orbit_coupling_eV": 1.83, "spin_orbit_coupling_included": true, "bare_ionisation_energy_eV": 7.0, "bare_electron_affinity_eV": 3.99}, "film": {"formula": "ScVO4", "space_group": "I4_1/amd", "lattice_lengths_A": [6.775, 6.775, 6.118], "face": "(101)", "cells_in_the_ending": 1, "outer_planes_before_relaxing": "Sc, O₃ at 0.4 Å, VO at 1.1 Å, VO at 2.3 Å", "on_the_relaxed_bare_face": "each element's outermost atom lies at a depth of 0.0 Å for O, 0.2 Å for Sc and 0.7 Å for V", "note": "The lattice lengths are the unstrained crystal's, and the bare levels the strained film's.", "hse06_gap_eV": 4.14, "r2scan_rvv10_gap_without_spin_orbit_coupling_eV": 2.99, "spin_orbit_coupling_included": false, "bare_ionisation_energy_eV": 7.35, "bare_electron_affinity_eV": 3.21}, "fit": "2 cells of ScVO₄(101) on 1 of BaAu₂O₄(112), with [010] along [11-1], in 62.4 Å² and 180 atoms; the film is strained by +1.3% and −0.4% in the plane and +0.1% along its normal", "values": {"valence_offset_eV": -0.97, "conduction_offset_eV": 0.17, "work_of_separation_J_per_m2": 1.3, "shortest_distance_across_A": 1.95, "interface_dipole_eV": -0.62, "alignment": "straddling (type I), with the lower conduction edge in BaAu₂O₄ and the higher valence edge in BaAu₂O₄"}, "standard_errors": {}, "definitions": {"valence_offset_eV": "The film's valence edge less the substrate's.", "conduction_offset_eV": "The film's conduction edge less the substrate's.", "work_of_separation_J_per_m2": "The energy to part the interface into two relaxed slabs, with the film still strained.", "shortest_distance_across_A": "The shortest distance between an atom of the substrate and one of the film.", "interface_dipole_eV": "How far joining raises the film's levels against the substrate's, from where a common vacuum level puts them."}, "search": ["the learned potential PET-MAD, with D3's dispersion, relaxed 32 placings, and has a work of separation of 1.47 J/m² for this one, against its own bare slabs", "BaAu₂O₄ ends, before relaxing and in one cell of its face, in AuO, O at 0.6 Å, O at 1.0 Å, Ba₂Au₂O₂ at 1.7 Å (the cut goes through a plane of Au₂O₂, and leaves it partly filled, with AuO)", "ScVO₄ ends, before relaxing and in one cell of its face, in Sc, O₃ at 0.4 Å, VO at 1.1 Å, VO at 2.3 Å"], "other_endings": [], "bonding": "shortest distance across 1.95 Å (O–Au, the film's atom first); contacts within 1.17 times their covalent radii and 0.7 Å of both atoms' shortest: O–Au 3.2 per nm² at 1.95–2.06 Å, Sc–O 4.8 per nm² at 1.96–2.18 Å, O–Ba 3.2 per nm² at 3.13–3.28 Å, V–Ba 1.6 per nm² at 3.77 Å", "structure": {"cell_A": [[6.862, 0.0, 0.0], [0.0, 9.087, 0.0], [0.0, 0.0, 51.2]], "symbols": "Au O O O O Ba Ba Au Au O O O O Au Au O O O O Ba Ba Au Au O O O O Au Au O O O O Ba Ba Au Au O O O O Au Au O O O O Ba Ba Au Au O O O O Au Au O O O O Ba Ba Au Au O O O O Au Au O O O O Ba Ba Au Au O O O O Au Sc O O O O V V O O O O Sc Sc O O O O V V O O O O Sc Sc O O O O V V O O O O Sc Sc O O O O V V O O O O Sc Sc O O O O V V O O O O Sc Sc O O O O V V O O O O Sc Sc O O O O V V O O O O Sc Sc O O O O V V O O O O Sc", "substrate_atoms": 84, "positions_from_the_learned_potential_A": [[1.65, 5.75, 7.09], [6.17, 2.38, 7.32], [0.05, 6.76, 6.52], [1.97, 8.83, 7.26], [5.02, 2.08, 8.04], [1.94, 2.26, 8.04], [5.51, 4.83, 8.07], [0.18, 8.19, 7.92], [3.59, 8.09, 8.14], [2.95, 4.79, 8.31], [5.4, 7.43, 8.78], [0.33, 0.56, 9.31], [0.76, 3.97, 9.81], [5.38, 1.22, 9.85], [1.96, 5.58, 9.93], [3.03, 7.26, 9.99], [3.5, 1.8, 10.33], [5.12, 4.17, 10.81], [0.97, 6.39, 11.46], [5.16, 6.83, 11.55], [1.71, 0.01, 11.54], [3.4, 3.42, 11.53], [6.82, 3.4, 11.55], [5.81, 0.39, 11.64], [1.69, 2.66, 12.29], [3.3, 5.09, 12.65], [3.81, 8.54, 13.23], [1.48, 5.68, 13.26], [4.91, 1.14, 13.26], [6.01, 2.82, 13.29], [6.52, 6.27, 13.87], [1.26, 8.7, 14.24], [3.98, 1.89, 14.87], [1.27, 2.27, 14.96], [4.7, 4.54, 14.96], [6.41, 7.95, 14.96], [2.98, 7.95, 14.96], [1.99, 4.93, 15.06], [4.7, 7.2, 15.69], [6.31, 0.55, 16.06], [6.82, 4.0, 16.64], [4.49, 1.14, 16.67], [1.06, 5.68, 16.67], [2.16, 7.36, 16.7], [2.67, 1.73, 17.27], [4.27, 4.16, 17.64], [0.12, 6.43, 18.28], [4.28, 6.82, 18.37], [0.84, -0.0, 18.37], [2.56, 3.41, 18.37], [5.99, 3.41, 18.37], [5.0, 0.39, 18.46], [0.85, 2.66, 19.1], [2.45, 5.09, 19.46], [2.96, 8.54, 20.04], [0.63, 5.68, 20.07], [4.06, 1.14, 20.07], [5.16, 2.82, 20.1], [5.68, 6.27, 20.68], [0.42, 8.7, 21.05], [3.07, 1.78, 21.7], [0.38, 2.26, 21.86], [3.81, 4.5, 21.69], [5.56, 7.96, 21.77], [2.14, 7.96, 21.76], [1.14, 4.91, 21.86], [3.85, 7.16, 22.4], [5.42, 0.5, 22.98], [5.89, 4.22, 23.51], [3.59, 1.18, 23.55], [0.28, 5.77, 23.52], [1.43, 7.38, 23.51], [1.75, 1.78, 24.19], [3.41, 3.91, 24.35], [6.27, 6.57, 25.05], [3.8, 6.53, 24.94], [0.19, 8.91, 25.45], [1.77, 3.44, 25.35], [5.15, 3.15, 25.03], [4.33, 1.16, 25.5], [6.81, 2.7, 26.06], [2.06, 5.13, 26.45], [2.47, 8.1, 26.37], [3.18, 0.71, 27.07], [5.84, 3.84, 44.46], [4.44, 8.12, 44.68], [0.37, 8.12, 44.68], [5.83, 1.72, 44.19], [5.83, 5.79, 43.98], [5.83, 7.52, 43.93], [5.83, 1.84, 42.54], [5.83, 3.6, 42.45], [5.84, 7.69, 42.2], [3.73, 5.65, 41.79], [1.06, 5.65, 41.79], [5.83, 5.48, 41.5], [5.85, 8.88, 40.36], [4.52, 4.09, 40.01], [0.32, 4.07, 40.0], [5.83, 6.65, 39.79], [5.81, 1.66, 39.29], [5.84, 3.36, 39.24], [5.84, 6.87, 38.09], [5.87, 8.58, 38.03], [5.85, 3.59, 37.54], [0.28, 6.16, 37.27], [4.53, 6.13, 37.29], [5.84, 1.32, 36.96], [5.84, 4.83, 35.82], [4.54, 9.08, 35.52], [0.29, 0.02, 35.49], [5.83, 2.57, 35.24], [5.81, 6.66, 34.75], [5.84, 8.37, 34.69], [5.84, 2.79, 33.55], [5.87, 4.5, 33.49], [5.82, 8.54, 32.98], [3.72, 6.62, 32.72], [1.08, 6.64, 32.76], [5.84, 6.37, 32.32], [5.82, 0.7, 31.36], [4.62, 5.03, 31.04], [0.38, 4.99, 30.93], [5.83, 7.74, 30.49], [5.86, 2.48, 30.21], [5.9, 4.23, 30.21], [5.74, 7.78, 28.74], [5.86, 0.36, 28.2], [5.78, 4.44, 28.57], [0.21, 7.04, 28.04], [4.32, 7.12, 28.11], [6.0, 2.4, 28.05], [2.4, 8.38, 44.46], [1.0, 3.57, 44.68], [3.8, 3.58, 44.68], [2.4, 6.27, 44.19], [2.4, 1.25, 43.98], [2.4, 2.97, 43.93], [2.4, 6.39, 42.54], [2.4, 8.14, 42.45], [2.41, 3.14, 42.2], [0.3, 1.1, 41.79], [4.49, 1.1, 41.79], [2.4, 0.94, 41.5], [2.41, 4.33, 40.36], [1.09, 8.64, 40.01], [3.75, 8.61, 40.0], [2.4, 2.11, 39.79], [2.38, 6.2, 39.29], [2.41, 7.9, 39.24], [2.41, 2.33, 38.09], [2.44, 4.03, 38.03], [2.42, 8.13, 37.54], [3.71, 1.61, 37.27], [1.1, 1.59, 37.29], [2.41, 5.87, 36.96], [2.41, 0.28, 35.82], [1.11, 4.53, 35.52], [3.72, 4.57, 35.49], [2.4, 7.11, 35.24], [2.38, 2.12, 34.75], [2.41, 3.82, 34.69], [2.41, 7.34, 33.55], [2.44, 9.04, 33.49], [2.41, 4.04, 32.99], [0.3, 2.07, 32.78], [4.53, 2.03, 32.75], [2.4, 1.78, 32.45], [2.5, 5.31, 31.26], [1.09, 0.45, 31.1], [3.74, 0.39, 30.93], [2.61, 2.9, 30.66], [2.29, 7.12, 30.2], [2.35, 8.82, 30.22], [2.58, 3.22, 29.0], [2.65, 4.91, 29.11], [2.09, 0.22, 28.6], [3.84, 2.44, 27.95], [1.12, 2.75, 28.39], [2.18, 6.54, 27.84]], "relaxed_positions_A": [[1.65, 5.75, 7.09], [6.17, 2.38, 7.32], [0.05, 6.76, 6.52], [1.97, 8.83, 7.26], [5.02, 2.08, 8.04], [1.94, 2.26, 8.04], [5.51, 4.83, 8.07], [0.18, 8.19, 7.92], [3.59, 8.09, 8.14], [2.95, 4.79, 8.31], [5.4, 7.43, 8.78], [0.33, 0.56, 9.31], [0.76, 3.97, 9.81], [5.38, 1.22, 9.85], [1.96, 5.58, 9.93], [3.03, 7.26, 9.99], [3.5, 1.8, 10.33], [5.12, 4.17, 10.81], [0.97, 6.39, 11.46], [5.16, 6.83, 11.55], [1.71, 0.01, 11.54], [3.4, 3.42, 11.53], [6.82, 3.4, 11.55], [5.81, 0.39, 11.64], [1.69, 2.66, 12.29], [3.3, 5.09, 12.65], [3.81, 8.54, 13.23], [1.48, 5.68, 13.26], [4.91, 1.14, 13.26], [6.01, 2.82, 13.29], [6.52, 6.27, 13.87], [1.26, 8.7, 14.24], [3.98, 1.89, 14.87], [1.27, 2.27, 14.96], [4.7, 4.54, 14.96], [6.41, 7.95, 14.96], [2.98, 7.95, 14.96], [1.99, 4.93, 15.06], [4.7, 7.2, 15.69], [6.31, 0.55, 16.06], [6.82, 4.0, 16.64], [4.49, 1.14, 16.67], [1.06, 5.68, 16.67], [2.16, 7.36, 16.7], [2.67, 1.73, 17.27], [4.27, 4.16, 17.64], [0.12, 6.43, 18.28], [4.28, 6.82, 18.37], [0.84, 0.0, 18.37], [2.56, 3.41, 18.37], [5.99, 3.41, 18.37], [5.0, 0.39, 18.46], [0.85, 2.66, 19.1], [2.45, 5.09, 19.46], [2.96, 8.54, 20.04], [0.63, 5.68, 20.07], [4.06, 1.14, 20.07], [5.16, 2.82, 20.1], [5.68, 6.27, 20.68], [0.42, 8.7, 21.05], [3.08, 1.79, 21.7], [0.39, 2.27, 21.84], [3.82, 4.51, 21.69], [5.57, 7.96, 21.77], [2.14, 7.96, 21.75], [1.15, 4.92, 21.86], [3.85, 7.17, 22.39], [5.43, 0.51, 22.96], [5.95, 4.16, 23.5], [3.61, 1.18, 23.53], [0.26, 5.75, 23.51], [1.4, 7.38, 23.49], [1.77, 1.77, 24.18], [3.42, 3.95, 24.37], [6.26, 6.51, 25.06], [3.79, 6.54, 24.91], [0.16, 8.9, 25.37], [1.78, 3.42, 25.34], [5.14, 3.18, 25.06], [4.34, 1.1, 25.46], [6.82, 2.68, 26.05], [2.04, 5.11, 26.43], [2.44, 8.1, 26.35], [3.19, 0.69, 27.03], [5.84, 3.84, 44.42], [4.44, 8.12, 44.64], [0.37, 8.12, 44.65], [5.83, 1.72, 44.15], [5.84, 5.79, 43.95], [5.84, 7.51, 43.9], [5.83, 1.84, 42.5], [5.84, 3.6, 42.41], [5.84, 7.69, 42.16], [3.74, 5.65, 41.75], [1.07, 5.65, 41.75], [5.83, 5.48, 41.46], [5.85, 8.88, 40.33], [4.53, 4.09, 39.97], [0.32, 4.07, 39.97], [5.83, 6.65, 39.75], [5.81, 1.66, 39.26], [5.85, 3.36, 39.2], [5.84, 6.87, 38.05], [5.88, 8.58, 38.0], [5.85, 3.58, 37.5], [0.28, 6.16, 37.23], [4.53, 6.13, 37.25], [5.84, 1.32, 36.92], [5.85, 4.83, 35.78], [4.55, 9.08, 35.48], [0.3, 0.02, 35.46], [5.83, 2.57, 35.21], [5.81, 6.66, 34.71], [5.85, 8.37, 34.65], [5.84, 2.79, 33.51], [5.88, 4.49, 33.45], [5.83, 8.55, 32.95], [3.72, 6.61, 32.69], [1.08, 6.64, 32.73], [5.85, 6.37, 32.29], [5.82, 0.69, 31.32], [4.63, 5.03, 31.01], [0.4, 4.99, 30.9], [5.81, 7.72, 30.49], [5.88, 2.48, 30.19], [5.91, 4.23, 30.18], [5.74, 7.76, 28.73], [5.86, 0.35, 28.23], [5.78, 4.42, 28.54], [0.22, 7.02, 28.06], [4.32, 7.11, 28.09], [6.02, 2.39, 28.03], [2.41, 8.38, 44.42], [1.01, 3.57, 44.64], [3.81, 3.58, 44.65], [2.4, 6.27, 44.15], [2.41, 1.24, 43.95], [2.41, 2.97, 43.9], [2.4, 6.39, 42.5], [2.41, 8.14, 42.41], [2.41, 3.14, 42.16], [0.31, 1.1, 41.75], [4.5, 1.1, 41.75], [2.4, 0.94, 41.46], [2.42, 4.33, 40.33], [1.09, 8.64, 39.97], [3.75, 8.61, 39.97], [2.4, 2.11, 39.75], [2.38, 6.2, 39.26], [2.42, 7.9, 39.2], [2.41, 2.33, 38.05], [2.45, 4.03, 38.0], [2.42, 8.13, 37.5], [3.71, 1.61, 37.23], [1.1, 1.59, 37.25], [2.41, 5.87, 36.92], [2.42, 0.28, 35.78], [1.12, 4.53, 35.48], [3.73, 4.57, 35.46], [2.4, 7.11, 35.21], [2.38, 2.12, 34.71], [2.42, 3.82, 34.65], [2.41, 7.33, 33.51], [2.45, 9.04, 33.45], [2.42, 4.04, 32.95], [0.31, 2.08, 32.75], [4.54, 2.03, 32.71], [2.41, 1.78, 32.41], [2.5, 5.31, 31.23], [1.08, 0.45, 31.08], [3.73, 0.38, 30.91], [2.64, 2.87, 30.62], [2.3, 7.12, 30.18], [2.34, 8.82, 30.19], [2.61, 3.21, 28.96], [2.68, 4.9, 29.1], [2.11, 0.23, 28.58], [3.87, 2.43, 27.89], [1.14, 2.75, 28.38], [2.18, 6.5, 27.81]], "largest_force_eV_per_A": 0.073}, "notes_on_the_results": {"warnings": ["Alone, the slab of BaAu₂O₄ carries a field, by which its bare levels were moved 0.13 eV.", "Alone, the slab of BaAu₂O₄ has states deep in its gap, as a face that isn't fully reconstructed does. Its bare levels, the dipole and the work may therefore be far from a real surface's, and so may the line-up where the crystals hardly bond.", "The joined cell has next to no gap in r²SCAN, so the offsets depend on how the states there are filled.", "Alone, the slab of BaAu₂O₄ has rearranged, moving an atom of O by 3.3 Å. Its bare levels are that slab's, and the work is measured against it.", "The method joins the film to the table's slab again only where under 0.5 J/m² of work is left, so this joined cell is the search's own, and may not be the lowest. A lower one would have a higher work, and could have another line-up and dipole.", "The comparison with measurements had each search's own bare slabs and joined cell, so it doesn't test a work that is found this way."]}, "run_times": ["structure search with the learned potential PET-MAD and D3 (180 atoms): 462 s on 16 vCPUs (Intel Xeon).", "r²SCAN+rVV10 potentials and edges of a bulk crystal in our DFT code, 2 runs (12 to 14 atoms): 7 s each on 16 vCPUs (AMD EPYC).", "HSE06 band edges of a bulk crystal in our DFT code, 2 runs (12 to 14 atoms): 10 to 18 s each on 16 vCPUs (AMD EPYC, Intel Xeon).", "r²SCAN+rVV10 relaxation of a slab in our DFT code, 3 runs (84 to 180 atoms): 74 to 567 s each on 16 vCPUs (AMD EPYC).", "r²SCAN+rVV10 single point of a slab in our DFT code, 3 runs (84 to 180 atoms): 85 to 822 s each on 16 vCPUs (AMD EPYC, Intel Xeon).", "r²SCAN+rVV10 single point of the table's slab in our DFT code (84 atoms): 96 s on 16 vCPUs (AMD EPYC).", "HSE06 band edges of BaAu₂O₄, at listed points and over the zone, in our DFT code (14 atoms): 23 s on 16 vCPUs (Intel Xeon).", "HSE06 band edges of ScVO₄, at listed points and over the zone, in our DFT code (12 atoms): 17 s on 16 vCPUs (AMD EPYC)."]}